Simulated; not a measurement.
{"series": "Wet etching by H₃O⁺ (hydrolysis), with 2 further water molecules: Si–NHSiH₃, with NH₂ or OH on the centre", "what_changes": "the number of OH groups on the centre", "about": "These values are gathered from the members' own records, and the series may have further members that aren't given here. A pair of members is compared in the methods that have both. The methods disagree on it if two put it in opposite orders, each by more than any stated margin, and it's otherwise too close to tell if one is within that margin. Signs are counted likewise. A percentage is null where the mean size is within the margin. Agreement between methods doesn't show that they're right.", "quantities": [{"quantity": "the free-energy barrier at 25 °C, in kJ/mol, as the largest rise from the separate reactants, their complex or an intermediate", "methods_and_checks": ["Each cluster is a free molecule, whose name gives the bond that breaks after a dash, or as atoms 1 and 2 of its SMILES, and one step's rate isn't a film's etch rate. The functionals' values are def2-TZVPD single points by PySCF 2.15.1, in SMD water unless another continuum is named, on B3LYP-D4's structures, which a learned potential proposed, and with B3LYP-D4's vibrations. Any CCSD(T) is Psi4 1.11's DLPNO, with MP2's correction to the basis limit and ωB97M-V's solvation. The separate reactants are the cluster alone, and the etchant with its waters, each at 1 mol/L but for water, which is pure. Every method's barrier is along the path whose top is the lowest found by ωB97M-V, though it may start from a minimum beside that path, and every method's highest free energy is on that same path, which needn't be the lowest by the other methods. These calculations missed their check against measurements. ωB97M-V's barriers are 13 kJ/mol (17%) off on average for molecules in water, and order 49 of 53 clearly different pairs rightly, but its differences are about as far off as the measured ones are large. Against films' etch rates it's 27 kJ/mol (30%) off for Si, Ge and their compounds, and 44 (54%) too low for metals' oxides. It orders only 24 of 35 clear pairs of films rightly, and wrongly makes nitride faster than silica in dilute HF, and Ge slower than Si in H₂O₂.", "Water's own path also runs in such a bath, so a barrier above water's doesn't mean that this etchant slows the step."]}, {"quantity": "the path's highest free energy above the separate reactants at 25 °C, in kJ/mol", "methods_and_checks": ["Each cluster is a free molecule, whose name gives the bond that breaks after a dash, or as atoms 1 and 2 of its SMILES, and one step's rate isn't a film's etch rate. The functionals' values are def2-TZVPD single points by PySCF 2.15.1, in SMD water unless another continuum is named, on B3LYP-D4's structures, which a learned potential proposed, and with B3LYP-D4's vibrations. Any CCSD(T) is Psi4 1.11's DLPNO, with MP2's correction to the basis limit and ωB97M-V's solvation. The separate reactants are the cluster alone, and the etchant with its waters, each at 1 mol/L but for water, which is pure. Every method's barrier is along the path whose top is the lowest found by ωB97M-V, though it may start from a minimum beside that path, and every method's highest free energy is on that same path, which needn't be the lowest by the other methods. These calculations missed their check against measurements. ωB97M-V's barriers are 13 kJ/mol (17%) off on average for molecules in water, and order 49 of 53 clearly different pairs rightly, but its differences are about as far off as the measured ones are large. Against films' etch rates it's 27 kJ/mol (30%) off for Si, Ge and their compounds, and 44 (54%) too low for metals' oxides. It orders only 24 of 35 clear pairs of films rightly, and wrongly makes nitride faster than silica in dilute HF, and Ge slower than Si in H₂O₂.", "Water's own path also runs in such a bath, so a barrier above water's doesn't mean that this etchant slows the step."], "members": [{"member": "Si(NH₂)₂(OH)–NHSiH₃", "ωB97M-V": -9.3, "PBE0-D3(BJ)": -11.6, "r²SCAN-D4": -11.0, "LC-ωPBE-D3(BJ)": -11.4, "CCSD(T)": -5.7, "ωB97M-V in C-PCM": -12.9}, {"member": "Si(OH)₃–NHSiH₃", "ωB97M-V": 34.3, "PBE0-D3(BJ)": 35.9, "r²SCAN-D4": 31.1, "LC-ωPBE-D3(BJ)": 38.0, "CCSD(T)": 38.3, "ωB97M-V in C-PCM": 34.7}], "agreement": {"margin": 4.0, "all methods": {"on_each_member's_sign": {"agree": 2, "disagree": 0}, "on_each_pair's_order": {"agree": 1, "disagree": 0}}, "PBE0-D3(BJ) against ωB97M-V": {"on_each_member's_sign": {"agree": 2, "disagree": 0}, "on_each_pair's_order": {"agree": 1, "disagree": 0}, "mean_difference": -0.35, "mean_absolute_difference_as_percent_of_the_mean_size": 8.9, "mean_absolute_difference_in_changes_between_members_as_percent_of_their_mean_size": 8.9}, "r²SCAN-D4 against ωB97M-V": {"on_each_member's_sign": {"agree": 2, "disagree": 0}, "on_each_pair's_order": {"agree": 1, "disagree": 0}, "mean_difference": -2.45, "mean_absolute_difference_as_percent_of_the_mean_size": 11.2, "mean_absolute_difference_in_changes_between_members_as_percent_of_their_mean_size": 3.4}, "LC-ωPBE-D3(BJ) against ωB97M-V": {"on_each_member's_sign": {"agree": 2, "disagree": 0}, "on_each_pair's_order": {"agree": 1, "disagree": 0}, "mean_difference": 0.8, "mean_absolute_difference_as_percent_of_the_mean_size": 13.3, "mean_absolute_difference_in_changes_between_members_as_percent_of_their_mean_size": 13.3}, "CCSD(T) against ωB97M-V": {"on_each_member's_sign": {"agree": 2, "disagree": 0}, "on_each_pair's_order": {"agree": 1, "disagree": 0}, "mean_difference": 3.8, "mean_absolute_difference_as_percent_of_the_mean_size": 17.4, "mean_absolute_difference_in_changes_between_members_as_percent_of_their_mean_size": 0.9}, "ωB97M-V in C-PCM against ωB97M-V": {"on_each_member's_sign": {"agree": 2, "disagree": 0}, "on_each_pair's_order": {"agree": 1, "disagree": 0}, "mean_difference": -1.6, "mean_absolute_difference_as_percent_of_the_mean_size": 9.2, "mean_absolute_difference_in_changes_between_members_as_percent_of_their_mean_size": 9.2}}}]}